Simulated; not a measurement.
{"formula": "Sr6Pd5O15", "space_group": "C2", "property": "orbital make-up of the electronic states", "method": {"name": "r²SCAN, with Löwdin's projections of the states", "program": "our DFT code", "known_error": "In our tests on 61 crystals, our DFT code and VASP agreed within 0.05 eV on a centre and 1 point on a share nine times in ten, but another choice of orbitals often changes a share by 10 to 60% of itself, and typically moves a centre by 0.1 eV, or by 0.3 for an early metal's d and 0.7 for a metal's p."}, "notes": ["Our DFT code projects the states on free atoms' orbitals, made orthogonal by Löwdin's method, and our own script averages over energy, so counts and shares are approximate.", "A shell's centre is the mean energy of the middle 80% of its filled states, over all its element's atoms, and its marks are the means around their 10% and 90% points. Its count includes its share of the bonds, so a formally empty shell has one too.", "What a shell has below the lowest energy that is counted, as in the 2s bands of N, O and F, is left out, so its count can be short.", "Energies are from the valence-band top, and states are counted down to −12 eV. A shell may have gaps between its marks, so its centre is a mean and needn't be a level. Weight in a distant band can pull a mark far out, and the centre too.", "The shares of the highest filled and the lowest empty state are means over any states that are degenerate with them. Those within 0.3 eV can differ, since a flatter band nearby can outweigh that state.", "The rest of the states lies in shells that aren't named, such as most elements' outer s, or in no orbital, as between the atoms. Most metals' empty p shells aren't projected on, so their neighbours' counts and shares take in part of that weight.", "The empty d shell of Sr is projected on for the shares, and not for the counts.", "The d shell of Sr is wide enough to take in part of the neighbours' states, so its weight in the filled states can be too high.", "The remaining notes are on the crystal's structure and ground state.", "In our tests on compounds of Rh, Ir, Pd, Pt or Au with oxygen or a halogen, the gap in r²SCAN was typically 30 to 50% narrower than HSE06's, which may itself be too wide."], "values": {"filled_shells": {"Pd 4d": {"electrons_per_atom": 8.0, "centre_eV": -3.95, "lower_mark_eV": -6.5, "upper_mark_eV": -0.7}, "O 2p": {"electrons_per_atom": 5.0, "centre_eV": -3.14, "lower_mark_eV": -6.0, "upper_mark_eV": -1.0}}, "shares_within_0.3_eV_of_the_valence_band_top_percent": {"Pd 4d": 48, "O 2p": 47, "Sr 4d": 3, "the rest": 2}, "shares_within_0.3_eV_of_the_conduction_band_bottom_percent": {"O 2p": 48, "Pd 4d": 41, "Sr 4d": 4, "the rest": 7}, "shares_of_the_highest_filled_state_percent": {"Pd 4d": 48, "O 2p": 47, "Sr 4d": 3, "the rest": 2}, "shares_of_the_lowest_empty_state_percent": {"O 2p": 45, "Pd 4d": 42, "Sr 4d": 6, "the rest": 7}}, "structure": {"cell": {"a": 10.645, "b": 9.627, "c": 7.097, "beta": 98.26}, "sites": [["Sr", "2a", 0, 0, 0], ["Sr", "2b", 0, 0.8209, 0.5], ["Sr", "4c", 0.1719, 0.3314, 0.8392], ["Sr", "4c", 0.1874, 0.4801, 0.3458], ["Pd", "2a", 0, 0.5992, 0], ["Pd", "4c", 0.0963, 0.1616, 0.403], ["Pd", "4c", 0.2065, 0.6687, 0.7898], ["O", "2b", 0, 0.3206, 0.5], ["O", "4c", 0.0328, 0.5903, 0.7254], ["O", "4c", 0.0791, 0.0869, 0.6609], ["O", "4c", 0.1119, 0.2435, 0.1483], ["O", "4c", 0.1395, 0.8477, 0.8505], ["O", "4c", 0.1875, 0.9988, 0.3027], ["O", "4c", 0.1918, 0.5991, 0.0462], ["O", "4c", 0.2275, 0.7345, 0.5205]], "relaxed_in": "r²SCAN", "starting_structure": "a guess, made by putting other elements into another crystal's structure, and relaxing or resizing it with learned potentials"}, "ground_state": {"method": "r²SCAN", "program": "our DFT code", "energy_above_hull_meV_per_atom": 10, "magnetic_order": "none"}, "run_times": {"this_property": ["Our DFT code, r²SCAN single point with density of states, 2 runs (26 atoms, 4×4×4 k-mesh, 8×8×8 k-mesh for the density of states): 2.2 to 2.4 min each on 16 vCPUs (AMD EPYC).", "Of these, the runs added for the analysis of the shells (methods run: r²SCAN) used 38 vCPU-minutes.", "Of these, the runs added for the analysis of the band edges (methods run: r²SCAN) used 35 vCPU-minutes.", "A calculation may also rest on runs that weren't added for it."]}}